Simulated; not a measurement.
{"material": "I4₁md NbAs(101) on R-3m YOF(0001)", "family": "metals on semiconductors and insulators", "design": {"substrate": "YOF", "film": "NbAs", "fit": 1}, "method": "One abrupt interface between two stoichiometric slabs in vacuum, at 0 K, with the film strained to the substrate. Indices are on the axes of each space group's standard setting. Each crystal was relaxed beforehand in r²SCAN+rVV10 in VASP. The learned potential PET-MAD ranked its faces and endings, and with D3 chose the arrangement, and but for magnetic metals and some other magnets set the film's thinning and inner displacements and each slab's far face, which DFT holds as they are. r²SCAN+rVV10 in our DFT code (PAW, 480 eV, dipole correction) relaxed up to 6 Å on each side of the interface, and the same atoms of each slab alone, for up to three pairs of endings. The values are those of the pair with the highest work of separation less the cost of its two cuts, which is the potential's less what the bare slabs gain in DFT. Band edges are those of the unstrained bulk crystals in HSE06, plus any spin–orbit shift from r²SCAN in VASP, lined up by the atoms' potentials in each slab's middle, and followed to the interface along any field there.", "check_against_measurements": {"summary": "The barriers were compared with published measurements on 249 pairs, whatever face was measured and with a pair's two barriers related by its measured gap, and were 0.45 eV off for electrons and 0.53 for holes (root mean square), with the largest misses on wide gaps. Their differences between two substrates under one metal beat predicting none, though for electrons only narrowly without the gaps of over 5 eV, but those between two metals on one substrate didn't: they were 0.44 eV off against 0.38, though 70% of those measured at 0.2 eV or more had the right sign. The works were compared with those of 62 pairs, mostly from liquid drops on ceramics or glass and then raised by 28% (the median by which the solid metals' calculated surface energies exceed their liquids' measured surface tensions), and were 0.76 J/m² too high on average, most of all on nitrides, SiC and diamond, and their differences were worse than predicting none (1.04 against 0.54 J/m²). The dipole is unchecked. Where two metals' barriers were calculated to differ by 0.65 eV or more, the measured difference was typically a third of that, so a ranking of metals is the calculation's, and may not hold in real contacts. The 25 electron barriers that were calculated at 0.6 eV or less, with 1.5 eV or more for holes, were 0.5 eV too low on average. About a fifth of the library was added after this comparison: most of its magnets, ordered alloys and semimetals, every crystal of over 24 atoms, and those with Pr, Nd or a noble gas. Eleven electron barriers with those metals, seven of them Cr's, were then 0.77 eV off, or 0.43 without Cr on BN, which was 2.2 eV too low. Three more were stopped unfinished.", "properties": {"electron barrier": {"bar": "missed, with an error in a change of substrate of 0.63 eV, against a bar of 0.40 and 1.31 for predicting no change", "least_change_taken_as_resolved": "0.65 eV"}, "hole barrier": {"bar": "missed, with an error in a change of substrate of 0.80 eV, against a bar of 0.40 and 1.71 for predicting no change", "least_change_taken_as_resolved": "0.8 eV"}}, "failed": {"a barrier's change between two metals on one substrate": "an error of 0.44 eV, against a bar of 0.40 and 0.38 for predicting no change", "work of separation": "an error in a change of 1.04 J/m², against a bar of 0.45 and 0.54 for predicting no change"}}, "known_limit": "Against measurements of liquid metals on crystals with a gap, this method's works of separation did worse than predicting no change. They are those of ideal, clean faces, and can be many times the measured ones, above all on diamond, SiC and nitrides. Our DFT code often warns that a k-mesh, which is shifted off Γ, lacks the crystal's symmetry. For 107 bulk crystals with that warning, the HSE06 gaps were within 0.1 eV of VASP's. Its effect on the slabs is untested.", "warnings": ["Nothing tests how far the two crystals would react in time, or whether this interface could be grown. Other faces, endings or oxygen contents can give very different values."], "caution": "Some of these results are doubtful; see the notes after them.", "substrate": {"formula": "YOF", "space_group": "R-3m", "lattice_lengths_A": [3.786, 3.786, 18.832], "face": "(0001)", "cells_in_the_ending": 1, "outer_planes_before_relaxing": "F, Y at 1.0 Å, O at 1.6 Å", "on_the_relaxed_bare_face": "each element's outermost atom lies at a depth of 0.0 Å for F, 1.1 Å for Y and 1.6 Å for O", "hse06_gap_eV": 6.66, "r2scan_rvv10_gap_without_spin_orbit_coupling_eV": 5.47, "spin_orbit_coupling_included": true, "bare_ionisation_energy_eV": 7.53, "bare_electron_affinity_eV": 0.87}, "film": {"formula": "NbAs", "space_group": "I4_1md", "lattice_lengths_A": [3.454, 3.454, 11.718], "face": "(101)", "cells_in_the_ending": 1, "outer_planes_before_relaxing": "As, Nb at 0.6 Å, Nb at 1.4 Å, As at 2.5 Å", "on_the_relaxed_bare_face": "each element's outermost atom lies at a depth of 0.0 Å for As and 0.6 Å for Nb", "note": "The lattice lengths are the unstrained crystal's, and the bare levels the strained film's.", "bare_work_function_eV": 4.51}, "fit": "4 cells of NbAs(101) on 7 of YOF(0001), with [11-1] along [10-10], in 86.9 Å² and 190 atoms; the film is strained by +4.4% and −1.4% in the plane and −0.7% along its normal", "values": {"electron_barrier_eV": 2.26, "hole_barrier_eV": 4.4, "work_of_separation_J_per_m2": 0.62, "shortest_distance_across_A": 2.11, "interface_dipole_eV": 1.38}, "standard_errors": {}, "definitions": {"electron_barrier_eV": "The substrate's conduction edge less the Fermi level.", "hole_barrier_eV": "The Fermi level less the substrate's valence edge.", "work_of_separation_J_per_m2": "The energy to part the interface into two relaxed slabs, with the film still strained.", "shortest_distance_across_A": "The shortest distance between an atom of the substrate and one of the film.", "interface_dipole_eV": "How far joining raises the film's levels against the substrate's, from where a common vacuum level puts them."}, "search": ["the learned potential PET-MAD, with D3's dispersion, relaxed 32 placings of 2 pairs of endings, and has a work of separation of 0.81 J/m² for this one", "YOF ends, before relaxing and in one cell of its face, in F, Y at 1.0 Å, O at 1.6 Å", "NbAs ends, before relaxing and in one cell of its face, in As, Nb at 0.6 Å, Nb at 1.4 Å, As at 2.5 Å"], "other_endings": ["in the same DFT with NbAs ending in As, As at 0.8 Å, Nb at 1.4 Å, Nb at 2.2 Å, which ranks 0.47 J/m² behind: electron barrier 4.43 eV, hole barrier 2.23 eV, dipole +0.00 eV and work of separation 0.32 J/m², with a bare work function of 5.30 eV for NbAs and As–F nearest across (its joined cell's furthest atom, of F, moved 0.12 Å)"], "bonding": "shortest distance across 2.11 Å (Nb–F, the film's atom first); contacts within 1.17 times their covalent radii and 0.7 Å of both atoms' shortest: Nb–F 4.6 per nm² at 2.11–2.35 Å, As–Y 3.5 per nm² at 3.10–3.44 Å", "structure": {"cell_A": [[0.0, 6.558, 0.0], [-13.251, -3.279, 0.0], [0.0, 0.0, 46.08]], "symbols": "F Y O O Y F F Y O O Y F F Y O O Y F F Y O O Y F F Y O O Y F F Y O O Y F F Y O O Y F F Y O O Y F F Y O O Y F F Y O O Y F F Y O O Y F F Y O O Y F F Y O O Y F F Y O O Y F F Y O O Y F F Y O O Y F F Y O O Y F F Y O O Y F F Y O O Y F F Y O O Y F F Y O O Y F As Nb Nb As As Nb Nb As As Nb Nb As As Nb Nb As As Nb Nb As As Nb Nb As As Nb Nb As As Nb Nb As As Nb Nb As As Nb Nb As As Nb Nb As As Nb Nb As As Nb Nb As As Nb Nb As As Nb Nb As As Nb Nb As", "substrate_atoms": 126, "positions_from_the_learned_potential_A": [[-9.46, 1.1, 7.07], [-11.36, 2.19, 8.13], [-11.36, 0.0, 8.7], [-11.36, 2.19, 10.39], [-0.0, 0.0, 10.95], [-9.47, 1.09, 12.01], [-9.47, 3.28, 13.37], [-9.47, 1.09, 14.41], [-11.36, 2.19, 14.97], [-9.47, 1.09, 16.69], [-11.36, 2.19, 17.24], [-11.36, 0.0, 18.29], [-11.37, 2.17, 19.69], [-0.02, 6.54, 20.67], [-9.5, 1.12, 21.27], [-9.37, 3.36, 23.01], [-9.57, 1.19, 23.48], [-11.39, 2.18, 24.31], [-5.68, 1.1, 7.07], [-7.57, 2.19, 8.13], [-7.57, 0.0, 8.7], [-7.57, 2.19, 10.39], [-9.47, 3.28, 10.95], [-5.68, 1.09, 12.01], [-5.68, 3.28, 13.37], [-5.68, 1.09, 14.41], [-7.57, 2.19, 14.97], [-5.68, 1.09, 16.69], [-7.57, 2.19, 17.24], [-7.57, 0.0, 18.29], [-7.58, 2.21, 19.7], [-9.46, 3.31, 20.67], [-5.72, 1.05, 21.28], [-5.69, 3.2, 22.96], [-5.65, 1.07, 23.55], [-7.35, 3.25, 25.27], [-7.57, 4.38, 7.07], [-9.46, -1.09, 8.13], [-9.46, 3.28, 8.7], [-9.46, -1.09, 10.39], [-11.36, 0.0, 10.95], [-7.57, 4.37, 12.01], [-7.57, -0.0, 13.37], [-7.57, 4.37, 14.41], [-9.47, -1.09, 14.97], [-7.57, 4.37, 16.69], [-9.47, -1.09, 17.24], [-9.47, 3.28, 18.29], [-9.47, -1.07, 19.69], [-11.37, -0.02, 20.69], [-7.54, 4.44, 21.24], [-7.66, 0.1, 23.15], [-7.46, 4.46, 23.44], [-10.22, -1.89, 25.42], [-1.89, 1.1, 7.07], [-3.79, 2.19, 8.13], [-3.78, 0.0, 8.7], [-3.79, 2.19, 10.39], [-5.68, 3.28, 10.95], [-1.89, 1.09, 12.01], [-1.89, 3.28, 13.37], [-1.89, 1.09, 14.41], [-3.79, 2.19, 14.97], [-1.89, 1.09, 16.69], [-3.79, 2.19, 17.24], [-3.79, 0.0, 18.29], [-3.81, 2.19, 19.71], [-5.67, 3.27, 20.68], [-1.9, 1.06, 21.25], [-1.89, 3.18, 23.0], [-1.89, 1.04, 23.54], [-3.88, 2.49, 24.92], [-3.78, 4.38, 7.07], [-5.68, -1.09, 8.13], [-5.68, 3.28, 8.7], [-5.68, -1.09, 10.39], [-7.57, 0.0, 10.95], [-3.79, 4.37, 12.01], [-3.79, -0.0, 13.37], [-3.79, 4.37, 14.41], [-5.68, -1.09, 14.97], [-3.79, 4.37, 16.69], [-5.68, -1.09, 17.24], [-5.68, 3.28, 18.29], [-5.66, -1.1, 19.67], [-7.58, 0.04, 20.66], [-3.78, 4.38, 21.3], [-3.79, 0.08, 23.0], [-3.77, 4.39, 23.51], [-5.61, -1.16, 24.43], [-11.36, -2.18, 7.07], [-13.25, -1.09, 8.13], [-13.25, 3.28, 8.7], [-13.25, -1.09, 10.39], [-1.89, 3.28, 10.95], [-11.36, -2.19, 12.01], [-11.36, -0.0, 13.37], [-11.36, -2.19, 14.41], [-13.25, -1.09, 14.97], [-11.36, -2.19, 16.69], [-13.25, -1.09, 17.24], [-13.25, -3.28, 18.29], [-13.25, -1.09, 19.7], [-1.89, 3.25, 20.71], [-11.35, -2.21, 21.26], [-11.35, -0.09, 23.07], [-11.4, -2.25, 23.49], [-0.18, 2.1, 24.98], [-13.25, 1.1, 7.07], [-1.89, 5.46, 8.13], [-1.89, 3.28, 8.7], [-1.89, 5.47, 10.39], [-3.79, 0.0, 10.95], [-13.25, 1.09, 12.01], [-0.0, 6.56, 13.37], [-13.25, 1.09, 14.41], [-1.89, 5.46, 14.97], [-0.0, 4.37, 16.69], [-1.89, 5.46, 17.24], [-1.89, 3.28, 18.29], [-1.88, 5.43, 19.7], [-3.79, -0.0, 20.68], [-13.24, 1.07, 21.33], [-0.04, 0.03, 22.96], [-0.03, 4.37, 23.54], [-1.89, 5.36, 24.39], [-2.99, -0.43, 39.01], [-2.26, 1.59, 37.72], [-1.38, 5.15, 37.05], [-0.2, 2.78, 36.58], [-2.68, 0.36, 35.6], [-1.99, 2.72, 34.59], [-1.13, 6.04, 33.72], [-13.22, 0.46, 33.22], [-2.41, 1.34, 32.36], [-1.74, 3.68, 31.29], [-0.87, 0.47, 30.45], [-3.0, 5.54, 29.99], [-2.15, 2.32, 29.05], [-1.48, 4.69, 28.04], [-0.57, 1.53, 27.12], [-2.69, 0.06, 26.76], [-6.3, 0.39, 39.01], [-5.57, 2.41, 37.72], [-4.69, -0.59, 37.05], [-3.51, 3.6, 36.58], [-5.99, 1.18, 35.6], [-5.3, 3.54, 34.59], [-4.44, 0.3, 33.72], [-3.28, 4.55, 33.22], [-5.72, 2.16, 32.36], [-5.05, 4.49, 31.29], [-4.17, 1.27, 30.44], [-6.29, -0.21, 29.97], [-5.45, 3.14, 29.05], [-4.69, -1.06, 28.04], [-3.95, 2.25, 27.15], [-6.02, 0.68, 26.66], [-9.62, 1.21, 39.01], [-8.88, 3.23, 37.72], [-8.01, 0.23, 37.05], [-6.82, 4.42, 36.58], [-9.31, 2.0, 35.6], [-8.61, 4.36, 34.59], [-7.75, 1.12, 33.72], [-6.59, -1.18, 33.22], [-9.03, 2.98, 32.36], [-8.37, -1.24, 31.28], [-7.5, 2.09, 30.42], [-9.66, 0.62, 29.96], [-8.78, 3.99, 29.06], [-8.04, -0.17, 28.08], [-7.33, 2.83, 27.29], [-9.47, 1.4, 26.6], [-12.93, 2.03, 39.01], [-12.2, -2.51, 37.72], [-11.32, 1.05, 37.05], [-10.14, -1.32, 36.58], [-12.62, 2.82, 35.6], [-11.93, -1.38, 34.59], [-11.07, 1.94, 33.72], [-9.9, -0.36, 33.22], [-12.35, -2.76, 32.36], [-11.69, -0.42, 31.29], [-10.82, 2.93, 30.43], [-12.98, 1.45, 29.99], [-12.11, -1.76, 29.05], [-11.48, 0.64, 28.07], [-10.57, 3.74, 27.23], [-12.78, 2.45, 26.74]], "relaxed_positions_A": [[-9.46, 1.1, 7.07], [-11.36, 2.19, 8.13], [-11.36, 0.0, 8.7], [-11.36, 2.19, 10.39], [-0.0, 0.0, 10.95], [-9.47, 1.09, 12.01], [-9.47, 3.28, 13.37], [-9.47, 1.09, 14.41], [-11.36, 2.19, 14.97], [-9.47, 1.09, 16.69], [-11.36, 2.19, 17.24], [-11.36, 0.0, 18.29], [-11.37, 2.17, 19.64], [-0.02, 6.54, 20.67], [-9.49, 1.13, 21.25], [-9.38, 3.35, 22.95], [-9.54, 1.19, 23.51], [-11.39, 2.18, 24.21], [-5.68, 1.1, 7.07], [-7.57, 2.19, 8.13], [-7.57, 0.0, 8.7], [-7.57, 2.19, 10.39], [-9.47, 3.28, 10.95], [-5.68, 1.09, 12.01], [-5.68, 3.28, 13.37], [-5.68, 1.09, 14.41], [-7.57, 2.19, 14.97], [-5.68, 1.09, 16.69], [-7.57, 2.19, 17.24], [-7.57, 0.0, 18.29], [-7.57, 2.21, 19.66], [-9.45, 3.31, 20.69], [-5.72, 1.06, 21.26], [-5.65, 3.22, 22.88], [-5.67, 1.1, 23.6], [-7.25, 2.71, 24.9], [-7.57, 4.38, 7.07], [-9.46, -1.09, 8.13], [-9.46, 3.28, 8.7], [-9.46, -1.09, 10.39], [-11.36, 0.0, 10.95], [-7.57, 4.37, 12.01], [-7.57, 0.0, 13.37], [-7.57, 4.37, 14.41], [-9.47, -1.09, 14.97], [-7.57, 4.37, 16.69], [-9.47, -1.09, 17.24], [-9.47, 3.28, 18.29], [-9.46, -1.08, 19.65], [-11.36, -0.01, 20.7], [-7.53, 4.43, 21.25], [-7.66, 0.08, 23.09], [-7.47, 4.41, 23.47], [-10.14, -1.82, 25.24], [-1.89, 1.1, 7.07], [-3.79, 2.19, 8.13], [-3.78, 0.0, 8.7], [-3.79, 2.19, 10.39], [-5.68, 3.28, 10.95], [-1.89, 1.09, 12.01], [-1.89, 3.28, 13.37], [-1.89, 1.09, 14.41], [-3.79, 2.19, 14.97], [-1.89, 1.09, 16.69], [-3.79, 2.19, 17.24], [-3.79, 0.0, 18.29], [-3.8, 2.2, 19.66], [-5.66, 3.27, 20.68], [-1.91, 1.06, 21.21], [-1.88, 3.18, 22.94], [-1.9, 1.05, 23.53], [-3.82, 2.38, 24.76], [-3.78, 4.38, 7.07], [-5.68, -1.09, 8.13], [-5.68, 3.28, 8.7], [-5.68, -1.09, 10.39], [-7.57, 0.0, 10.95], [-3.79, 4.37, 12.01], [-3.79, 0.0, 13.37], [-3.79, 4.37, 14.41], [-5.68, -1.09, 14.97], [-3.79, 4.37, 16.69], [-5.68, -1.09, 17.24], [-5.68, 3.28, 18.29], [-5.67, -1.1, 19.63], [-7.59, 0.04, 20.7], [-3.76, 4.39, 21.27], [-3.81, 0.09, 22.97], [-3.77, 4.38, 23.5], [-5.63, -1.17, 24.34], [-11.36, -2.18, 7.07], [-13.25, -1.09, 8.13], [-13.25, 3.28, 8.7], [-13.25, -1.09, 10.39], [-1.89, 3.28, 10.95], [-11.36, -2.19, 12.01], [-11.36, 0.0, 13.37], [-11.36, -2.19, 14.41], [-13.25, -1.09, 14.97], [-11.36, -2.19, 16.69], [-13.25, -1.09, 17.24], [-13.25, -3.28, 18.29], [-13.25, -1.09, 19.65], [-1.89, 3.25, 20.71], [-11.36, -2.21, 21.22], [-11.32, -0.09, 22.99], [-11.43, -2.24, 23.47], [-0.08, 2.07, 24.81], [-13.25, 1.1, 7.07], [-1.89, 5.46, 8.13], [-1.89, 3.28, 8.7], [-1.89, 5.47, 10.39], [-3.79, 0.0, 10.95], [-13.25, 1.09, 12.01], [0.0, 6.56, 13.37], [-13.25, 1.09, 14.41], [-1.89, 5.46, 14.97], [0.0, 4.37, 16.69], [-1.89, 5.46, 17.24], [-1.89, 3.28, 18.29], [-1.88, 5.43, 19.64], [-3.81, 0.01, 20.7], [-13.24, 1.07, 21.29], [-0.05, 0.02, 22.9], [-0.02, 4.35, 23.53], [-1.89, 5.36, 24.29], [-2.86, -0.48, 38.93], [-2.13, 1.53, 37.64], [-1.25, 5.09, 36.96], [-0.07, 2.72, 36.5], [-2.55, 0.3, 35.52], [-1.86, 2.66, 34.5], [-1.0, 5.98, 33.63], [-13.08, 0.4, 33.13], [-2.28, 1.28, 32.27], [-1.61, 3.62, 31.2], [-0.74, 0.43, 30.35], [-2.89, 5.48, 29.89], [-2.04, 2.27, 28.95], [-1.34, 4.64, 27.96], [-0.47, 1.46, 27.05], [-2.59, -0.0, 26.74], [-6.17, 0.34, 38.93], [-5.44, 2.35, 37.64], [-4.56, -0.64, 36.96], [-3.38, 3.54, 36.5], [-5.86, 1.12, 35.52], [-5.17, 3.48, 34.5], [-4.31, 0.25, 33.63], [-3.14, 4.5, 33.13], [-5.59, 2.1, 32.27], [-4.92, 4.43, 31.2], [-4.05, 1.23, 30.34], [-6.19, -0.27, 29.86], [-5.34, 3.07, 28.97], [-4.61, -1.15, 27.95], [-3.86, 2.23, 27.06], [-5.94, 0.64, 26.67], [-9.49, 1.16, 38.93], [-8.75, 3.17, 37.64], [-7.87, 0.18, 36.96], [-6.69, 4.36, 36.5], [-9.18, 1.94, 35.52], [-8.48, 4.3, 34.5], [-7.62, 1.06, 33.63], [-6.46, -1.24, 33.13], [-8.9, 2.92, 32.27], [-8.23, -1.3, 31.2], [-7.36, 2.04, 30.34], [-9.52, 0.56, 29.87], [-8.64, 3.89, 28.98], [-7.96, -0.32, 27.96], [-7.16, 2.9, 27.14], [-9.34, 1.43, 26.59], [-12.8, 1.98, 38.93], [-12.06, -2.56, 37.64], [-11.19, 0.99, 36.96], [-10.01, -1.37, 36.5], [-12.49, 2.76, 35.52], [-11.79, -1.44, 34.5], [-10.94, 1.88, 33.63], [-9.77, -0.42, 33.13], [-12.21, -2.82, 32.27], [-11.55, -0.48, 31.19], [-10.68, 2.87, 30.35], [-12.84, 1.4, 29.9], [-11.96, -1.83, 28.95], [-11.32, 0.56, 27.99], [-10.37, 3.8, 27.11], [-12.6, 2.43, 26.72]], "largest_force_eV_per_A": 0.07}, "notes_on_the_results": {"warnings": ["The joined cell has rearranged, moving an atom of F in YOF by 1.2 Å, and another search could end elsewhere.", "The crystals have begun to react or mix, and the values include that. These atoms have lost at least half of their shortest bonds to their own crystal, and are bonded to the other: 1 F of YOF (from Y to Nb)."]}, "run_times": ["structure search with the learned potential PET-MAD and D3 (190 atoms): 551 s on 16 vCPUs (AMD EPYC).", "r²SCAN+rVV10 potentials and edges of a bulk crystal in our DFT code (6 atoms): 11 s on 16 vCPUs (AMD EPYC).", "HSE06 band edges of a bulk crystal in our DFT code (6 atoms): 9 s on 16 vCPUs (AMD EPYC).", "r²SCAN+rVV10 relaxation of a slab in our DFT code, 5 runs (64 to 190 atoms): 149 to 1,668 s each on 16 vCPUs (Intel Xeon).", "r²SCAN+rVV10 single point of a slab in our DFT code, 2 runs (190 atoms): 385 to 538 s each on 60 vCPUs (Intel Xeon).", "r²SCAN+rVV10 single point of a slab in our DFT code, 3 runs (64 to 126 atoms): 78 to 397 s each on 16 vCPUs (AMD EPYC, Intel Xeon)."]}